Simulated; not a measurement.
{"series": "On surfaces of HfF₄, a metal atom takes 2 py", "what_changes": "the face or the site", "about": "These values are gathered from the members' own records, and the series may have further members that aren't given here. A pair of members is compared in the methods that have both. The methods disagree on it if two put it in opposite orders, each by more than any stated margin, and it's otherwise too close to tell if one is within that margin. Signs are counted likewise. A percentage is null where the mean size is within the margin. Agreement between methods doesn't show that they're right.", "quantities": [{"quantity": "the energy to take up the last ligand, in eV", "methods_and_checks": ["A model of a step in thermal atomic layer etching. Materials and reagents are varied systematically, so this pair needn't be a known or workable etch. Each value is the energy of its equation's right side less the left, so a large positive one is a very unfavourable step. What isn't in square brackets is a gas. Each gas is the one written molecule, though some would condense or form dimers, as those of Al and Ga do strongly. Plane-wave PAW DFT, with no zero-point terms. Learned potentials proposed the structures, r²SCAN+rVV10 converged them, and any other method is a single point on those. RPBE has no dispersion term, so can put a state that dispersion binds, as it does a large adsorbed molecule, far too high. This sort of step hasn't been checked against measurements on surfaces. With two or more ligands on the atom, one search alone can miss a far lower form. "], "members": [{"member": "HfF₄(100)", "note": "[Hf with 1 py] + pyridine → [Hf with 2 py]. py is pyridine.", "r²SCAN+rVV10": -1.2, "HSE06-D3(BJ)": -1.01, "rev-vdW-DF2": -0.92, "ωB97M-V": -1.29}, {"member": "HfF₄(100) with one added HfF₄ unit", "note": "[Hf with 1 py] + pyridine → [Hf with 2 py]. It starts from a rebuilt surface, 0.09 eV below the prepared one in r²SCAN+rVV10, in which the Hf atom has 6 F as neighbours. HSE06-D3(BJ), rev-vdW-DF2 and above all RPBE put the prepared surface below the rebuilt one, which shifts their values wherever only one side is rebuilt. With 1 py, 1 of the surface's own F has gone to a new site, and that state's energy includes this, on which the methods can differ much. With 2 py, 1 of the surface's own F has gone to a new site, and that state's energy includes this, on which the methods can differ much. py is pyridine.", "r²SCAN+rVV10": -1.62, "HSE06-D3(BJ)": -1.58, "rev-vdW-DF2": -1.45, "RPBE": -0.59, "ωB97M-V": -1.69}, {"member": "amorphous HfF₄", "note": "[Hf with 1 py] + pyridine → [Hf with 2 py]. py is pyridine. By a learned potential, the surface with 2 py on its Hf atom is metastable by about 0.3 eV. Its own record lists a doubt.", "r²SCAN+rVV10": -1.03, "HSE06-D3(BJ)": -0.96, "rev-vdW-DF2": -0.84, "RPBE": 0.22, "ωB97M-V": -1.05}]}, {"quantity": "the energy for the atom to leave with its ligands, in eV", "methods_and_checks": ["A model of a step in thermal atomic layer etching. Materials and reagents are varied systematically, so this pair needn't be a known or workable etch. Each value is the energy of its equation's right side less the left, so a large positive one is a very unfavourable step. What isn't in square brackets is a gas. Each gas is the one written molecule, though some would condense or form dimers, as those of Al and Ga do strongly. Plane-wave PAW DFT, with no zero-point terms. Learned potentials proposed the structures, r²SCAN+rVV10 converged them, and any other method is a single point on those. RPBE has no dispersion term, so can put a state that dispersion binds, as it does a large adsorbed molecule, far too high. This sort of step hasn't been checked against measurements on surfaces. With two or more ligands on the atom, one search alone can miss a far lower form. "], "members": [{"member": "HfF₄(100)", "note": "[Hf with 2 py] → [vacancy] + HfF₄(py)₂.", "r²SCAN+rVV10": 4.5, "HSE06-D3(BJ)": 3.93, "rev-vdW-DF2": 3.27, "ωB97M-V": 4.63}, {"member": "HfF₄(100) with one added HfF₄ unit", "note": "[Hf with 2 py] → [vacancy] + HfF₄(py)₂. It starts from a rebuilt surface, 0.09 eV below the prepared one in r²SCAN+rVV10, in which the Hf atom has 6 F as neighbours. HSE06-D3(BJ), rev-vdW-DF2 and above all RPBE put the prepared surface below the rebuilt one, which shifts their values wherever only one side is rebuilt. With 2 py, 1 of the surface's own F has gone to a new site, and that state's energy includes this, on which the methods can differ much.", "r²SCAN+rVV10": 3.3, "HSE06-D3(BJ)": 2.84, "rev-vdW-DF2": 2.35, "RPBE": -0.28, "ωB97M-V": 3.33}, {"member": "amorphous HfF₄", "note": "[Hf with 2 py] → [vacancy] + HfF₄(py)₂. By a learned potential, the surface with 2 py on its Hf atom is metastable by about 0.3 eV. Its own record lists a doubt.", "r²SCAN+rVV10": 3.6, "HSE06-D3(BJ)": 3.33, "rev-vdW-DF2": 2.68, "RPBE": 0.08, "ωB97M-V": 3.66}]}, {"quantity": "the energy of the whole removal from this site, in eV", "methods_and_checks": ["A model of a step in thermal atomic layer etching. Materials and reagents are varied systematically, so this pair needn't be a known or workable etch. Each value is the energy of its equation's right side less the left, so a large positive one is a very unfavourable step. What isn't in square brackets is a gas. Each gas is the one written molecule, though some would condense or form dimers, as those of Al and Ga do strongly. Plane-wave PAW DFT, with no zero-point terms. Learned potentials proposed the structures, r²SCAN+rVV10 converged them, and any other method is a single point on those. RPBE has no dispersion term, so can put a state that dispersion binds, as it does a large adsorbed molecule, far too high. This sort of step hasn't been checked against measurements on surfaces. With two or more ligands on the atom, one search alone can miss a far lower form. "], "members": [{"member": "HfF₄(100)", "note": "[surface] + 2 pyridine → [vacancy] + HfF₄(py)₂.", "r²SCAN+rVV10": 1.37, "HSE06-D3(BJ)": 1.11, "rev-vdW-DF2": 0.69, "RPBE": -0.37, "ωB97M-V": 1.4}, {"member": "HfF₄(100) with one added HfF₄ unit", "note": "[surface] + 2 pyridine → [vacancy] + HfF₄(py)₂. It starts from a rebuilt surface, 0.09 eV below the prepared one in r²SCAN+rVV10, in which the Hf atom has 6 F as neighbours. HSE06-D3(BJ), rev-vdW-DF2 and above all RPBE put the prepared surface below the rebuilt one, which shifts their values wherever only one side is rebuilt.", "r²SCAN+rVV10": -0.07, "ωB97M-V": -0.02}, {"member": "amorphous HfF₄", "note": "[surface] + 2 pyridine → [vacancy] + HfF₄(py)₂. Its own record lists a doubt.", "r²SCAN+rVV10": 0.72, "HSE06-D3(BJ)": 0.6, "rev-vdW-DF2": 0.22, "RPBE": -0.46, "ωB97M-V": 0.77}]}]}